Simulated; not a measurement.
{"formula": "Zr5CuGe3", "space_group": "P6_3/mcm", "property": "plasma frequency and Fermi velocity", "method": {"name": "r²SCAN", "program": "The DFT code and BoltzTraP2 26.3.1", "known_error": "In our tests on 28 metals, its plasma frequencies missed the measured ones by 13% in the median and were mostly too high, most of all in the magnets Fe and FeSn, at 1.7 and 2.6 times the measured."}, "notes": ["BoltzTraP2 interpolated the bands from 884 irreducible k-points. The sums over the Fermi surface are at 300 K, without spin–orbit coupling. The plasma frequency is Drude's, unscreened. All electrons are taken to have one mean free path λ, which isn't calculated. Correlations that make electrons heavier are left out."], "structure": {"cell": {"a": 8.258, "c": 5.689}, "sites": [["Zr", "4d", "1/3", "2/3", 0], ["Zr", "6g", 0.2736, 0, 0.25], ["Cu", "2b", 0, 0, 0], ["Ge", "6g", 0.6193, 0, 0.25]], "relaxed_in": "r²SCAN", "starting_structure": "a guess, made by putting other elements into another crystal's structure, and relaxing or resizing it with learned potentials"}, "values": {"plasma_frequency_eV": 2.85, "rms_fermi_velocity_1e5_m_per_s": 2.93, "resistivity_times_mean_free_path_1e-16_ohm_m2": 19.4, "lowest_plasma_frequency_eV": 1.97, "highest_plasma_frequency_eV": 4.07, "resistivity_times_mean_free_path_along_best_axis_1e-16_ohm_m2": 10.1, "resistivity_times_mean_free_path_along_worst_axis_1e-16_ohm_m2": 36.2}, "ground_state": {"method": "r²SCAN", "program": "dft", "energy_above_hull_meV_per_atom": 49, "magnetic_order": "none"}, "notes_on_the_results": {"notes": ["The plasma frequency is 1.97 eV in the ab plane and 4.07 along c, with a root mean square of 2.85. On their own k-mesh, these sums have 0.67 states per eV and atom at the Fermi level.", "The resistivity times λ is 36.2 × 10⁻¹⁶ Ω m² in the ab plane and 10.1 along c, with a harmonic mean of 19.4."]}, "run_times": {"this_property": ["r²SCAN single point with band energies, 9 runs (18 atoms, 175 k-points): from 10 s (bands at 35 k-points) to 69 s (bands at 320 k-points) on 16 vCPUs, summing to 4.2 min.", "BoltzTraP2, band interpolation and Boltzmann transport, 5 runs (18 atoms, 10 bands): from 3 s (35 irreducible k-points) to 12 s (884 irreducible k-points) on 4 vCPUs (AMD EPYC), summing to 29 s.", "Together these used 69 vCPU-minutes."]}}